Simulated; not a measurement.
{"formula": "Na2USiO6", "space_group": "P4_2/m", "property": "orbital make-up of the electronic states", "method": {"name": "r²SCAN, with Löwdin's projections of the states", "program": "our DFT code", "known_error": "In our tests on 61 crystals, our DFT code and VASP agreed within 0.05 eV on a centre and 1 point on a share nine times in ten, but another choice of orbitals often changes a share by 10 to 60% of itself, and typically moves a centre by 0.1 eV, or by 0.3 for an early metal's d and 0.7 for a metal's p."}, "notes": ["Our DFT code projects the states on free atoms' orbitals, made orthogonal by Löwdin's method, and our own script averages over energy, so counts and shares are approximate.", "A shell's centre is the mean energy of the middle 80% of its filled states, over all its element's atoms, and its marks are the means around their 10% and 90% points. Its count includes its share of the bonds, so a formally empty shell has one too.", "What a shell has below the lowest energy that is counted, as in the 2s bands of N, O and F, is left out, so its count can be short.", "Energies are from the valence-band top, and states are counted down to −12 eV. A shell may have gaps between its marks, so its centre is a mean and needn't be a level. Weight in a distant band can pull a mark far out, and the centre too.", "In reality the 5f states of U are much changed by spin–orbit coupling and by correlation, which are left out, so their figures are only a rough guide.", "The shares of the highest filled and the lowest empty state are means over any states that are degenerate with them. Those within 0.3 eV can differ, since a flatter band nearby can outweigh that state.", "The rest of the states lies in shells that aren't named, such as most elements' outer s, or in no orbital, as between the atoms. Most metals' empty p shells aren't projected on, so their neighbours' counts and shares take in part of that weight.", "The d shell of U is wide enough to take in part of the neighbours' states, so its weight in the filled states can be too high.", "The remaining notes are on the crystal's structure and ground state.", "Where empty 5f levels set the gap, that in r²SCAN can be far narrower than a hybrid functional's, and we haven't tested it against measurement.", "With spin–orbit coupling a gap in r²SCAN is usually too narrow, so it needn't be nearer the real one than the gap without."], "structure": {"cell": {"a": 5.335, "c": 9.427}, "sites": [["Na", "2c", 0, 0.5, 0], ["Na", "2e", 0, 0, 0.25], ["U", "2d", 0, 0.5, 0.5], ["Si", "2f", 0.5, 0.5, 0.25], ["O", "4j", 0.1927, 0.1516, 0], ["O", "8k", 0.2828, 0.3546, 0.3424]], "relaxed_in": "r²SCAN", "starting_structure": "a guess, made by putting other elements into another crystal's structure, and relaxing or resizing it with learned potentials"}, "values": {"filled_shells": {"U 6d": {"electrons_per_atom": 1.7, "centre_eV": -3.39, "lower_mark_eV": -4.8, "upper_mark_eV": -1.9}, "U 5f": {"electrons_per_atom": 2.5, "centre_eV": -1.82, "lower_mark_eV": -3.4, "upper_mark_eV": -0.5}, "Si 3p": {"electrons_per_atom": 0.9, "centre_eV": -3.61, "lower_mark_eV": -4.4, "upper_mark_eV": -1.8}, "O 2p": {"electrons_per_atom": 4.8, "centre_eV": -2.23, "lower_mark_eV": -4.3, "upper_mark_eV": -0.5}}, "shares_within_0.3_eV_of_the_valence_band_top_percent": {"O 2p": 85, "U 5f": 9, "the rest": 5}, "shares_within_0.3_eV_of_the_conduction_band_bottom_percent": {"U 5f": 99, "O 2p": 1}, "shares_of_the_highest_filled_state_percent": {"O 2p": 89, "U 5f": 6, "the rest": 5}, "shares_of_the_lowest_empty_state_percent": {"U 5f": 100}}, "ground_state": {"method": "r²SCAN", "program": "our DFT code", "energy_above_hull_meV_per_atom": 0, "magnetic_order": "none"}, "run_times": {"this_property": ["Our DFT code, r²SCAN single point with density of states (20 atoms, 75 k-points, 726-point k-mesh for the density of states): 30 s on 16 vCPUs (Intel Xeon)."]}}